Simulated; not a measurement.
{"formula": "Fr4O5Te", "space_group": "I4", "property": "Bader charges", "method": {"name": "r²SCAN+rVV10, with Bader's analysis of the density", "program": "our DFT code", "known_error": "In our tests on over 100 crystals, our DFT code's and VASP's mean charges of an element differed by 0.01 e in the median, and by about 0.3 e at most, in perchlorates, where our DFT code's match a calculation with all the electrons."}, "notes": ["A Bader charge is not an oxidation state: in a salt it's usually smaller, and in an alloy it also counts how the atoms share the space.", "Our own script averages the atoms' charges, and gives any maximum of the density on a bond between two like atoms of a non-metal or metalloid to those atoms.", "The values leave out spin–orbit coupling.", "The remaining notes are on the crystal's structure and ground state.", "Nearly all the compounds of Fr from which the hull is built are copies of like elements' compounds, so a missing competing phase is likelier than usual.", "The gap in r²SCAN+rVV10 is typically 20 to 30% too narrow, by our tests."], "structure": {"cell": {"a": 8.985, "c": 6.07}, "sites": [["Fr", "8c", 0.0965, 0.301, 0], ["O", "2a", 0, 0, 0.1582], ["O", "8c", 0.0725, 0.1967, 0.5242], ["Te", "2a", 0, 0, 0.4648]], "relaxed_in": "r²SCAN+rVV10", "starting_structure": "a guess, made by putting other elements into another crystal's structure, with its cell estimated from like compounds, by learned potentials and a fit to DFT's volumes"}, "values": {"mean_charges_e": {"Fr": 0.85, "O": -1.31, "Te": 3.16}, "mean_basin_volumes_Å3": {"Fr": 37.3, "O": 16.8, "Te": 11.7}}, "ground_state": {"method": "r²SCAN+rVV10", "program": "our DFT code", "energy_above_hull_meV_per_atom": 0, "magnetic_order": "none"}, "run_times": {"this_property": ["Our DFT code, r²SCAN+rVV10 single point with Bader charges (10 atoms, 192 k-points): 84 s on 4 vCPUs (Intel Xeon)."]}}